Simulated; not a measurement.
{"reaction": "TiBr4 + AlH(CH3)2 → TiHBr3 + Al(CH3)2Br", "what": "Exchange of ligands in the gas: Br on Ti changes places with H on the Al of AlH(CH3)2.", "about": "One reaction of two uncharged molecules in the gas. The first is a precursor for atomic layer or chemical vapour deposition, a fragment of one or the product of its earlier exchanges, and the other a co-reactant, etchant, by-product or radical that it may meet. Such reactions run where doses overlap, and are only analogues of those on a surface. The reaction was listed by rule, so the same pair may react faster in another way, and its molecules may never have been made. Each is taken as a monomer, though some, such as BH3 and many of Al's, dimerise. Formulas show which atoms are joined, and no multiple bonds.", "method": {"program": "PySCF 2.15.1, in Gaussian basis sets with density fitting. Elements beyond Kr have scalar-relativistic core potentials, and lighter ones no relativity.", "search": "The learned potential OrbMol-v2 searched each molecule's shapes, conformers and spins. It sought the path from random guesses with the bonds half made, and by drawing the free molecules together, and followed each saddle down on both sides. Isomers of one complex are taken to interconvert freely.", "structures": "The lowest few forms of each molecule and the lowest path's saddles were relaxed in ωB97X-D3(BJ), in def2-TZVP with def2-SVP on C and H. So were that path's intermediates, and the reactants' complex and the deepest one where the potential binds them by over 34 kJ/mol, in one whole spin. That functional also gave the harmonic vibrations (by finite differences), the dipoles, the Mayer bond orders and the Hirshfeld charges, whose free atoms are spherical, spin-restricted Hartree–Fock ones.", "energies": "Single points on those structures in def2-TZVPD, with no counterpoise correction. ωB97M-V is the main method, and each molecule has the spin that is lowest in it. Open shells are unrestricted, and so is a singlet saddle, pair's complex or molecule with a partly filled d shell, where ωB97X-D3(BJ) finds that lower. Those states were tested for stability only in that functional, from which the others start. The d⁰ molecules of Cr, Ru and Os were tested too, unless a doubt says otherwise, but are taken as open shells only where all four functionals prefer that by 8 kJ/mol or more, since exact exchange favours it. Other singlet molecules are restricted and untested. r²SCAN has no exact exchange, and usually puts barriers too low. Spin–orbit coupling is left out, but for the levels of free O, OH and halogen atoms, which are from separate first-order PBE0 runs in our DFT code.", "CCSD(T)": "On restricted Hartree–Fock orbitals with a frozen core, in def2-TZVPP, plus MP2's change on going to def2-QZVPP. It isn't extrapolated to a complete basis. Transition metals' outer s and p shells, and the d shells of Ga to Br and In to I, are correlated in these valence bases with no counterpoise correction, which overbinds their saddles and complexes (by up to 26 kJ/mol, or 39%, in a few tests in MP2).", "thermal_terms": "Ideal gases at 1 bar, of rigid rotors with unscaled harmonic vibrations, each in one conformer. The entropy of modes under about 100 cm⁻¹ is damped by Grimme's formula. All the methods share these terms.", "rates": "Transition-state theory from the free reactants over each saddle, with Eckart's tunnelling. That is in series with their meeting, as hard spheres 5 Å across, and with the products' parting, by detailed balance with such a meeting (or for a single product, with its falling apart at kT/h). They're forward rates, in the limit of high pressure, with any complex in a steady state. An error of 10 kJ/mol changes one eightfold at 300 °C. The shared entropies' error can be tenfold too, and isn't in the spread."}, "known_errors": ["Against measurements on small molecules, ωB97M-V missed three of our five marks. Its reaction enthalpies are off by 7 kJ/mol on average (8%) in 27 cases with no transition metal, which passed, and by 20 (24%) in 14 with one, which missed. Its 16 rates of abstraction are off threefold on average, which passed. Its 12 other rates are off twentyfold, and their changes between like cases by 106%, which missed. The worst are its only two of transition metals: Ti(NMe2)4 with NH3 is ten million times too slow, for no known reason, and Fe(CO)4 with H2, which changes spin, 20,000 times too fast. Its 20 activation energies are off by 7 kJ/mol (42%), which missed. In that order CCSD(T), which lacks that Ti case, is off by 6%, 16%, elevenfold, eightfold and 21%. Four more cases have no calculated rate. Nearly all the rates are of silanes and germanes, and none is of Mo, W, Ru, Rh or Ir, nor of an exchange between centres, a silylation, an addition to an oxo or a transfer of O.", "In 47 random cases with a rate, most of them small, a separate search from other random starts gave one over ten times higher in 1 (2%), by 300,000 times, and over ten times lower in 2.", "DFT refines only the potential's lowest saddle for a stage, unless that fails. "], "molecules": {"TiBr4": {"spin": "singlet", "reacting_bonds": ["Ti–Br 2.30 Å, order 1.24"], "dipole_D": 0.0, "symmetry_number": 12}, "AlH(CH3)2": {"spin": "singlet", "reacting_bonds": ["Al–H 1.59 Å, order 0.94"], "charges_e": ["Al +0.55"], "dipole_D": 0.75, "symmetry_number": 2}, "TiHBr3": {"spin": "singlet", "reacting_bonds": ["Ti–H 1.65 Å, order 0.97"], "dipole_D": 0.13, "symmetry_number": 3}, "Al(CH3)2Br": {"spin": "singlet", "reacting_bonds": ["Al–Br 2.27 Å, order 1.12"], "charges_e": ["Al +0.55"], "dipole_D": 2.3, "symmetry_number": 2}}, "reaction_enthalpy_at_298_K_kJ_mol": {"ωB97M-V": -9.9, "PW6B95-D3(BJ)": 6.7, "PBE0-D3(BJ)": 5.9, "r²SCAN-D4": 14.1, "CCSD(T)": 7.2, "range": "24.0 kJ/mol, 274% of their mean size", "signs": "differ"}, "of_which_zero_point_kJ_mol": 1.3, "reaction_entropy_at_298_K_J_mol_K": 20.1, "ωB97M-V_reaction_free_energy_at_1_bar_kJ_mol": {"100 °C": -17.7, "200 °C": -20.2, "300 °C": -22.8, "400 °C": -25.4}, "paths": [{"whole_spin": "singlet", "tries": 64, "path": "The lowest found. A lower one may exist.", "stages": [{"no_barrier": "On the potential the free reactants can fall together into an intermediate with both the old and the new bonds with no barrier. ωB97X-D3(BJ) single points at 23 places on that approach, from +2 to -115 kJ/mol over those molecules in their lowest spins, show none over 4 kJ/mol, though one between two of them wouldn't show, and that functional and basis tend to bind more than ωB97M-V does."}, {"no_barrier": "On the potential the free products can fall together into an intermediate with both the old and the new bonds with no barrier. ωB97X-D3(BJ) single points at 25 places on that approach, from +2 to -118 kJ/mol over those molecules in their lowest spins, show none over 4 kJ/mol, though one between two of them wouldn't show, and that functional and basis tend to bind more than ωB97M-V does."}], "lowest_complexes_found": [{"what": "the products' complex", "enthalpy_over_the_free_reactants_at_298_K_kJ_mol": {"ωB97M-V": -89.0, "PW6B95-D3(BJ)": -79.6, "PBE0-D3(BJ)": -80.8, "r²SCAN-D4": -61.1, "range": "27.9 kJ/mol, 36% of their mean size", "signs": "agree"}, "entropy_at_298_K_J_mol_K": -159.1, "parting": ["Ti–Br 2.54 Å, order 0.70", "Al–H 4.46 Å, order 0.00"], "forming": ["Ti–H 1.63 Å, order 0.95", "Al–Br 2.44 Å, order 0.59"], "other_bonds_between_the_two": ["Br–Al 2.46 Å, order 0.56"], "charge_on_the_first_reactants_atoms_e": 0.02}, {"what": "an intermediate with both the old and the new bonds", "enthalpy_over_the_free_reactants_at_298_K_kJ_mol": {"ωB97M-V": -81.6, "PW6B95-D3(BJ)": -89.4, "PBE0-D3(BJ)": -91.5, "r²SCAN-D4": -81.9, "range": "9.9 kJ/mol, 11% of their mean size", "signs": "agree"}, "entropy_at_298_K_J_mol_K": -161.9, "parting": ["Ti–Br 2.50 Å, order 0.77", "Al–H 1.68 Å, order 0.41"], "forming": ["Ti–H 1.81 Å, order 0.51", "Al–Br 2.44 Å, order 0.54"], "other_bonds_between_the_two": ["Ti–Al 3.05 Å, order 0.21"], "charge_on_the_first_reactants_atoms_e": 0.02}]}], "rates": {"no_saddle": "The methods enter only by the reaction's free energy, so their agreement says nothing of the rate's error.", "°C": [100, 200, 300, 400], "log10_rate_constant_cm3_per_molecule_and_s": {"ωB97M-V": [-9.5, -9.5, -9.4, -9.4], "PW6B95-D3(BJ)": [-9.8, -9.6, -9.6, -9.5], "PBE0-D3(BJ)": [-9.7, -9.6, -9.5, -9.5], "r²SCAN-D4": [-10.6, -10.1, -9.9, -9.7], "CCSD(T)": [-9.8, -9.7, -9.6, -9.5], "range": [1.1, 0.6, 0.5, 0.3]}, "ωB97M-V_log10_chance_per_collision": [0.0, 0.0, 0.0, 0.0], "ωB97M-V_limited_at_300_°C_by": "the reactants' meeting, so this is only a ceiling, and the need to line up can make the real rate far lower"}, "run_times": ["search over shapes, conformers and spins, with the learned potential OrbMol-v2, 4 runs (5 to 10 atoms): 15 to 22 s each on 4 vCPUs (AMD EPYC, Intel Xeon).", "ωB97X-D3(BJ) relaxations and vibrations, and single points in four functionals, in PySCF, 2 runs (5 atoms): 195 to 581 s each on 8 vCPUs (AMD EPYC).", "ωB97X-D3(BJ) relaxations and vibrations, and single points in four functionals, in PySCF, 2 runs (10 atoms): 106 to 243 s each on 4 vCPUs (AMD EPYC).", "search for a reaction's path, with the learned potential OrbMol-v2 (15 atoms): 223 s on 16 vCPUs (Intel Xeon).", "ωB97X-D3(BJ) single points along a path, in PySCF, 2 runs (15 atoms): 629 to 727 s each on 16 vCPUs (AMD EPYC).", "ωB97X-D3(BJ) relaxation of a complex, its vibrations, and single points in four functionals, in PySCF, 2 runs (15 atoms): 2,231 to 2,269 s each on 16 vCPUs (AMD EPYC).", "CCSD(T) in a triple-zeta basis, and MP2 in that and a quadruple-zeta one, in PySCF, 2 runs (5 atoms): 428 to 996 s each on 16 vCPUs (AMD EPYC).", "CCSD(T) in a triple-zeta basis, and MP2 in that and a quadruple-zeta one, in PySCF (10 atoms): 158 s on 4 vCPUs (AMD EPYC).", "CCSD(T) in a triple-zeta basis, and MP2 in that and a quadruple-zeta one, in PySCF (10 atoms): 348 s on 8 vCPUs (AMD EPYC)."]}